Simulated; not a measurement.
{"film": "amorphous Ga–Zn oxide (Ga:Zn = 5:1)", "defect": "one added Cl", "series": "Added Cl atoms in amorphous Ga–Zn oxide (Ga:Zn = 5:1), from site to site", "method": "Plane-wave PAW DFT in our DFT code, at the one k-point (¼, ¼, ¼) and at the film's own fixed lattice. r²SCAN found the structures, with the middle of a smooth cutoff at 330 eV in the searches and then at 540 eV. HSE06, DD-PBE0 and HISS are single points at those structures, at 510 eV. DD-PBE0 has 1/ε∞ = 0.309 of exact exchange, by the film's calculated ε∞, and HISS is a double range-separated hybrid. An even number of electrons was relaxed without spin, and then tested for a lower magnetic state in r²SCAN, but not in the hybrids. \"HSE06, relaxed\" is no single point, but has each structure converged again in HSE06. At each charge DFT relaxed starting structures about the site. Where a first round of those gave a form of the wanted sort, with an even number of electrons, a learned potential proposed more. The lowest form of that sort was taken, which needn't be the lowest in the cell. Where hops were searched, it then settled, step by step, into any lower minimum that it reaches with its charge kept, either over less than 0.2 eV or, if that minimum is no hop away, by a way no higher than its lowest hop. The film wasn't annealed about it. Only the ion Cl⁻ was searched, between the film's atoms or in the place of an O that it pushes out. The first starts lay within about 3.5 Å of the chosen O, and were followed wherever they relaxed to. A hop moves the defect by over 1.5 Å, or changes which anions are bonded to each other. It keeps its charge all the way, and in r²SCAN has a barrier back of at least 0.15 eV. Ways on which the charge leaves for a band weren't aimed at, and don't count. A move of under 2.5 Å counts only if the ion both loses a metal and gains one. Changing places with an O was hardly searched. A hop may only cross the void that it's in, and leaving that can take several times as much, so the lowest doesn't show how mobile it is. A hop's barrier is r²SCAN's highest saddle over the start, with no zero-point energy or correction for images. Where it has several, those within 0.1 eV of that one were tested too, and some lower ones, as where its prefactor is large. Its rate adds the waiting time over any of them that lengthens the wait by a quarter or more in some method. An untested one may still be the slowest. A rate is along that one way, and counts no time in any minimum but the start. A hop's end may fall further. A single hop may be undone, so these aren't the activation energies of diffusion. Climbing-image nudged elastic bands (NEBs) ran towards the likeliest neighbouring minima. A saddle was sought at each hump, and any that converged was relaxed down both sides, until saddles, or NEBs with no hump, joined the two ends, or a few rounds had run. The lowest hops found are given, with each sort of end in turn. Rates are from harmonic transition-state theory with quantum modes and no thermal expansion, times Skodje and Truhlar's tunnelling factor for a parabolic barrier. A prefactor is one saddle's rate divided by exp(−barrier/kT), so it includes the zero-point energy, which the barrier leaves out. Every method's rate has r²SCAN's prefactor, in which any other mode within 15 cm⁻¹ of zero counts as 15. The modes are the whole cell's, at the lower cutoff. Structures and charges are r²SCAN's. A way that was still unjoined after a few rounds of NEBs was dropped, unless those put it under every joined hop, in which case more were run. In, Ga and Zn count as bonded to O, F or N within 2.65, 2.35 and 2.5 Å, and to Cl within 0.35 more. Two anions are bonded within 2.1 Å, or 2.3 with Cl. A metal's count of O leaves out an added O₂. Its bond to O is broken or made if it passes that length by 0.15 Å on both sides.", "film's_making": "The film is modelled by 8 cubic, periodic and stoichiometric cells of 174 atoms, with no surface and no hydrogen of their own. A learned potential cooled each from a melt, at 10 K/ps from 1,900 to 700 K, at no pressure. r²SCAN relaxed the cells to zero pressure, though a cube keeps a shear stress of about 1 GPa, and aged them: it put a vacancy (neutral, and +2) or a proton at each O, or a hydride beside each metal atom, relaxed, undid that and relaxed again, and kept any form that was over 0.04 eV lower with no O–O or metal–metal bond. A wider search can still find lower ones. A sputtered or ALD film isn't made so, and its structure may differ.", "known_errors": "At 14 sites of seven such defects in two compositions, r²SCAN's search was repeated with about twice the starts and paths. Two, of F and Cl in an O's place, found lower starts and hadn't ended. Of the others' 14 lowest barriers, eight stayed within 0.05 eV, and six fell, by 3 to 23%, so a lower hop is often missed. Converged again in cells four times as large, in r²SCAN at the lower cutoff, 13 barriers moved by 0.06 eV (root mean square; 4% of their mean), and one of them by about 20%. Another, which moves 26 atoms, didn't converge there. At the same structures, 94 r²SCAN barriers, none of them O₂'s, differed in VASP by 0.05 eV (root mean square; 4% of their mean), and the oxide ion's by 9%. Against the RPA at the same structures, 131 barriers of F, Cl, N₂ and the oxide ion differed by 8% in r²SCAN, 4% in HSE06, 5% in DD-PBE0 and 14% in HISS (root mean squares, over their mean of 1.3 eV). These defects' prefactors weren't tested, and nor was the harmonic approximation.", "lab_check": "We know of no measured barrier or rate that is surely this defect's, so these values are unchecked.", "cell": {"atoms": "Ga60 Zn12 O102", "side_Å": 12.83, "film's_density_g/cm³": 5.2}, "site": "cell 5, site 133, an O that was chosen at random, apart from its cell's others", "charges": [{"charge": "−1", "start": {"it_is": "a chloride ion", "its_anions": [{"atom": "Cl", "its_metals_(and_how_many_O_each_has)": "Zn at 2.35 Å (3 O), Ga at 2.56 Å (4 O)", "Bader_charge_e": -0.68}]}, "search": "42 relaxations at neighbouring places, 59 NEBs and 52 saddles, some of which may be the same", "hops": [{"hop": "Cl moves to another place", "its_move_Å": 1.61, "its_metals": {"kept": "none", "lost": "GaZn", "gained": "GaZn"}, "saddles_on_the_way": 3, "film's_change": {"furthest_move": "Cl by 1.61 Å", "move_over_0.5_Å": "1 Cl, 10 O, 4 Ga and 3 Zn", "bonds_broken": "5 Ga–O and 3 Zn–O", "bonds_made": "5 Ga–O and 4 Zn–O"}, "saddle": {"its_unstable_mode_moves_most": "Cl", "its_anions": [{"atom": "Cl", "its_metals_(and_how_many_O_each_has)": "Ga at 2.36 Å (4 O), Ga at 2.69 Å (4 O)", "Bader_charge_e": -0.68}], "atoms_within_3.5_Å_of_the_moving_Cl_xyz": "Cl 0.00 0.00 0.00; Ga 1.25 1.99 -0.25; Ga -1.47 -0.36 2.22; O -0.14 2.03 -1.92; Ga -1.18 0.53 -2.50; O -2.66 -0.55 0.84; O 2.71 0.86 -0.43; O 0.00 -1.36 2.65; Zn 2.35 -0.56 -1.82; O -0.64 -3.08 0.32; Zn -2.97 1.31 0.14; Zn -2.30 -2.29 -0.19; O 0.86 2.87 1.36; O -1.13 -1.21 -2.91; O -1.79 2.98 0.30", "imaginary_wavenumber_cm⁻¹": 32}, "end": {"it_is": "a chloride ion", "its_anions": [{"atom": "Cl", "its_metals_(and_how_many_O_each_has)": "Ga at 2.31 Å (4 O), Zn at 2.48 Å (4 O)", "Bader_charge_e": -0.66}]}, "end_over_the_start_eV": {"r²SCAN": -0.05, "HSE06": -0.11, "DD-PBE0": -0.11, "HISS": -0.12, "HSE06, relaxed": -0.11}, "barrier_eV": {"r²SCAN": 0.38, "HSE06": 0.3, "DD-PBE0": 0.28}, "barrier's_range_across_methods": {"eV": 0.15, "percent_of_their_mean": 51}, "repeats": [{"method": "Exact exchange with RPA correlation in our DFT code, on r²SCAN's orbitals, with a screening cutoff of 200 eV and at the same k-point and structures. The program warns of so coarse a mesh, but in one InGaZnO₄ cell a 2×2×2 one moved a level and two barriers of vacancies or H by under 0.01 eV (about 1% of a barrier).", "barrier_eV": 0.33}], "zero-point_change_eV": 0.03, "other_saddles_that_slow_it": [{"over_r²SCAN's_highest_eV": {"r²SCAN": -0.14, "HSE06": -0.07, "DD-PBE0": -0.02, "HISS": 0.07}, "imaginary_wavenumber_cm⁻¹": 106, "zero-point_change_eV": -0.02, "prefactor_THz": {"100 °C": 9.4, "250 °C": 9.0, "400 °C": 8.9}}], "rates": {"100 °C": {"prefactor_THz": 14.0, "log10_of_the_rate_per_second": {"r²SCAN": 8.1, "HSE06": 9.0, "DD-PBE0": 9.2, "HISS": 9.0}, "range_in_decades": 1.1}, "250 °C": {"prefactor_THz": 18.0, "log10_of_the_rate_per_second": {"r²SCAN": 9.6, "HSE06": 10.2, "DD-PBE0": 10.2, "HISS": 10.1}, "range_in_decades": 0.7}, "400 °C": {"prefactor_THz": 20.0, "log10_of_the_rate_per_second": {"r²SCAN": 10.4, "HSE06": 10.8, "DD-PBE0": 10.8, "HISS": 10.7}, "range_in_decades": 0.4}}, "notes": ["At the saddle, relaxing in HSE06 led to another structure, with a move of 0.8 Å, so that has no value.", "Its rates count the other saddle given too, while the barrier and the prefactor beside them are those of r²SCAN's highest alone. A height over it is from single points at both saddles, as the search left them, with spin tested only at a narrow gap.", "Much of the cell rearranges on the way, so its barrier and prefactor may depend strongly on the cell's size."]}, {"hop": "Cl moves to another place", "its_move_Å": 2.18, "its_metals": {"kept": "Ga", "lost": "Zn", "gained": "Ga"}, "saddles_on_the_way": 3, "film's_change": {"furthest_move": "Cl by 2.18 Å", "move_over_0.5_Å": "1 Cl, 5 O, 3 Ga and 1 Zn", "bonds_broken": "7 Ga–O and 2 Zn–O", "bonds_made": "3 Ga–O and 2 Zn–O"}, "saddle": {"its_unstable_mode_moves_most": "O", "its_anions": [{"atom": "Cl", "its_metals_(and_how_many_O_each_has)": "Ga at 2.32 Å (4 O), Ga at 2.47 Å (4 O), Zn at 2.68 Å (4 O)", "Bader_charge_e": -0.69}], "moving_O's_metals": "Ga at 1.78 Å (4 O), Ga at 1.84 Å (4 O)", "atoms_within_3.5_Å_of_the_moving_O_xyz": "O 0.00 0.00 0.00; Ga -1.22 0.97 0.87; Ga 0.33 -1.58 -0.89; O 2.20 -1.28 -0.31; O 1.17 0.60 2.31; Ga 2.14 -0.67 1.44; O -0.90 -1.24 -2.22; Ga -1.90 0.28 -1.99; O -0.31 2.59 1.13; O -2.32 1.56 -0.61; Cl -2.71 -1.10 -0.11; Ga 1.51 2.12 1.34; O 2.55 1.87 -0.23; O 0.10 -3.18 0.04; O -1.97 0.46 2.54", "imaginary_wavenumber_cm⁻¹": 88}, "end": {"it_is": "a chloride ion", "its_anions": [{"atom": "Cl", "its_metals_(and_how_many_O_each_has)": "Ga at 2.32 Å (4 O), Ga at 2.42 Å (4 O)", "Bader_charge_e": -0.69}]}, "end_over_the_start_eV": {"r²SCAN": 1.1, "HSE06": 0.98, "DD-PBE0": 0.95, "HISS": 0.92, "HSE06, relaxed": 0.98}, "barrier_eV": {"r²SCAN": 1.37, "HSE06": 1.25, "DD-PBE0": 1.22, "HISS": 1.16, "HSE06, relaxed": 1.25}, "barrier's_range_across_methods": {"eV": 0.2, "percent_of_their_mean": 16}, "zero-point_change_eV": 0.02, "rates": {"100 °C": {"prefactor_THz": 100.0, "log10_of_the_rate_per_second": {"r²SCAN": -4.4, "HSE06": -2.9, "DD-PBE0": -2.4, "HISS": -1.7, "HSE06, relaxed": -2.9}, "range_in_decades": 2.7}, "250 °C": {"prefactor_THz": 130.0, "log10_of_the_rate_per_second": {"r²SCAN": 1.0, "HSE06": 2.0, "DD-PBE0": 2.4, "HISS": 2.9, "HSE06, relaxed": 2.0}, "range_in_decades": 2.0}, "400 °C": {"prefactor_THz": 140.0, "log10_of_the_rate_per_second": {"r²SCAN": 3.9, "HSE06": 4.8, "DD-PBE0": 5.0, "HISS": 5.5, "HSE06, relaxed": 4.8}, "range_in_decades": 1.5}}}], "barriers_of_the_other_hops_that_were_found,_in_r²SCAN_at_the_lower_cutoff_eV": [1.39, 1.45, 1.79, 2.06], "notes": ["r²SCAN's search also met a minimum 0.32 eV under the start, with the defect 2.2 Å away and 18 of the atoms moved by over 0.5 Å. That may be a gain of the film's own."]}], "note_on_the_runs": "A run of rough relaxations has up to four, with the time of all and the steps of the longest.", "run_times": ["rough r²SCAN relaxations of a search, in our DFT code, 12 runs (175 atoms): 183 to 1,439 s each on 4 vCPUs (AMD EPYC, AMD EPYC 9755, Intel Xeon).", "rough r²SCAN bands, with their saddles and descents, in our DFT code, 59 runs (175 atoms): 161 to 8,007 s each on 4 vCPUs (AMD EPYC, AMD EPYC 9755, Intel Xeon).", "r²SCAN saddle search and single point, in our DFT code, 2 runs (175 atoms): 230 to 232 s each on 8 vCPUs (AMD EPYC).", "single points in HSE06, DD-PBE0, HISS, with the search for lower states, in our DFT code, 4 runs (175 atoms): 38 to 59 s each on one H100.", "HSE06 saddle search and single point, in our DFT code, 2 runs (175 atoms): 28 to 94 s each on one H100.", "r²SCAN relaxation and single point, in our DFT code, 2 runs (175 atoms): 179 to 187 s each on 8 vCPUs (AMD EPYC).", "HSE06 relaxation and single point, in our DFT code, 2 runs (175 atoms): 25 to 31 s each on one H100.", "the whole cell's rough r²SCAN force constants, by finite differences, in our DFT code, 5 runs (175 atoms): 168 to 183 s each on one H100.", "single point with r²SCAN, then the RPA, in our DFT code, 2 runs (175 atoms): 88 to 89 s each on one H100.", "single points in r²SCAN, HSE06, DD-PBE0, HISS, with the search for lower states, in our DFT code, 3 runs (175 atoms): 50 to 58 s each on one H100."]}